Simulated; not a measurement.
{"property": "migration barrier, by several methods", "host": "Si", "host_structure": "diamond-cubic", "defect": "interstitial Ge", "charge": 0, "unpaired_electrons": 0, "definition": "The highest point of the lowest path that was found on which the guest can travel without end in at least one direction, counted from the defect's lowest form (a form is a relaxed local minimum), at a fixed charge and spin. As for diffusion in equilibrium, the path needn't pass through that form, though a guest that starts there has to get out of it first. The guest may take a host atom's site while that atom stays beside it (within 3.3 Å for the lowest form, unless the path has a lower one, and about 4.7 Å on the way, or 0.3 Å more in the larger cell). It leaves out the energy to form the defect, and any trapping at others. That path is r²SCAN's, for travel in all three dimensions. A rough first look in r²SCAN tried the charges +4, +2 and 0, and set aside +4, for which it had no lowest form that held its carriers. This one was taken as the lowest of the rest over part of the gap. It needn't be the stable one at a given Fermi level.", "in_every_method": "The structures are r²SCAN's, in fixed supercells on the host's r²SCAN lattice, and the other methods' values are at those. A method shares the doubts of those that it builds on. There is no zero-point, thermal or spin–orbit term, and the two functionals have no added dispersion term. The values are for supercells with no spin polarisation, and a state with opposite moments on two parts of the defect can be lower.", "check_against_measurements": "The measured barriers were of guests and vacancies, mostly in silicon, all under 2.1 eV, and none of a halogen. RPA+ and CCSD(T) came no nearer than r²SCAN. The search can miss a lower form or path, which no later method would mend, and a measured barrier can include trapping or be along a harder direction.", "methods": [{"method": "r²SCAN", "program": "dft", "how": "Plane-wave PAW DFT, on the host's r²SCAN lattice, with the supercell fixed and all atoms free. Forms were relaxed from many starts and joined by climbing-image elastic bands, in r²SCAN at 420 eV, in 64 sites with 2×2×2 k-points. The search then went on from its low forms and hops in 216 sites with one mean-value k-point. In all it took 198 relaxations and 158 bands in r²SCAN. r²SCAN's barrier is from single points on the deciding structures, at 520 eV with 2×2×2 k-points. Those runs were made earlier, and aren't among the times below.", "known_error": "It missed 20 measured barriers in covalent semiconductors by 0.11 eV on average (at worst 0.75 too low).", "barrier_eV": 0.45}, {"method": "HSE06", "program": "dft", "how": "r²SCAN's value, plus the change from r²SCAN to HSE06 in self-consistent single points, in 64 sites at 520 eV with 2×2×2 k-points.", "known_error": "It missed 20 measured barriers in covalent semiconductors by 0.14 eV on average (at worst 0.76 too low).", "barrier_eV": 0.56}, {"method": "RPA+ on r²SCAN's orbitals", "program": "dft", "how": "r²SCAN's value, plus the change from r²SCAN to exact exchange with random-phase correlation and a local short-range correction, evaluated once on r²SCAN's orbitals. That is for the whole cell of 64 sites at 500 eV, without the cores' correlation, at the one k-point (½, ½, 0).", "known_error": "It missed 19 measured barriers in covalent semiconductors by 0.11 eV on average (at worst 0.78 too low). Another k-point moved its change by up to 0.24 eV in a test with a small gap, and by 0.03 or less in four others.", "doubts": ["Some of these results are doubtful; see the notes after them."], "barrier_eV": 0.52, "each_run_with_its_scf": ["6.7 minutes on 32 vCPUs, with 14 GiB", "6.1 minutes on 32 vCPUs, with 14 GiB"], "notes_on_the_results": {"doubts": ["r²SCAN's gap at that k-point is only 0.49 eV in one structure, and the RPA is unsure at small gaps."]}}, {"method": "RPA+ on HSE06's orbitals", "program": "dft", "how": "HSE06's value, plus the change from HSE06 to exact exchange with random-phase correlation and a local short-range correction, evaluated once on HSE06's orbitals. That is for the whole cell of 64 sites at 500 eV, without the cores' correlation, at the one k-point (½, ½, 0).", "known_error": "It missed 20 measured barriers in covalent semiconductors by 0.11 eV on average (at worst 0.77 too low). Other k-points moved its change by up to 0.05 eV in five hops in Si and Ge.", "barrier_eV": 0.52, "each_run_with_its_scf": ["6.7 minutes on 32 vCPUs, with 18 GiB", "7.6 minutes on 32 vCPUs, with 18 GiB"]}, {"method": "CCSD(T) embedded in RPA+", "program": "dft", "how": "The value in RPA+ on HSE06's orbitals, plus the change when coupled cluster with singles, doubles and perturbative triples replaces it for 62 electrons on and around 1 Ge and 8 Si, in the same cell and at the same k-point. It keeps about 8 to 11 virtual natural orbitals for each occupied one, with an MP2 correction for more. The rest of the crystal stays in RPA+.", "known_error": "It missed 20 measured barriers in covalent semiconductors by 0.11 eV on average (at worst 0.73 too low). A larger region or more virtual orbitals moved it by up to 0.03 eV in five simple closed-shell hops.", "barrier_eV": 0.45, "each_run_with_its_scf_and_rpa": ["31.5 minutes on 32 vCPUs, with 39 GiB", "34.2 minutes on 32 vCPUs, with 39 GiB"]}], "warnings_in_those_runs": {"correlation_precision": "With these settings, the correlated method runs partly below double precision."}, "structures": {"about": "r²SCAN's places in the smaller cell, in Å, of the atoms near the change, at the minimum and then at the saddle, where like atoms are paired by nearness. The saddle needn't lie beside the minimum, so the arrows needn't show a single hop, and an atom's periodic image may be nearer to the guest than the place that is shown. A star marks CCSD(T)'s region.", "unit_cell_ang": [[5.444, 0.0, 0.0], [0.0, 5.444, 0.0], [0.0, 0.0, 5.444]], "supercell_ang": [[0.0, -10.888, 0.0], [-10.888, 0.0, 0.0], [0.0, 0.0, -10.888]], "atoms": ["Ge* 0.00 0.00 0.00 → 0.07 -0.59 -0.07", "Si* 0.02 1.74 1.73 → -0.59 1.32 1.07", "Si* -2.15 2.32 2.32 → -2.19 2.33 2.34", "Si* 0.75 2.36 -0.55 → 0.73 2.42 -0.47", "Si* -2.20 -0.60 -0.60 → -2.24 -0.68 -0.58", "Si* 0.75 -0.56 2.36 → 0.68 -0.50 2.34", "Si* -0.78 -1.93 -1.93 → -0.79 -1.99 -2.01", "Si* 2.02 -1.87 0.85 → 2.06 -1.90 0.90", "Si* 0.63 -3.21 -0.51 → 0.65 -3.24 -0.52", "Si -0.76 3.66 3.66 → -0.71 3.62 3.61", "Si 2.02 0.85 -1.86 → 1.96 0.87 -1.80", "Si 2.03 0.93 3.64 → 2.04 0.93 3.62", "Si 2.03 3.64 0.93 → 2.09 3.70 0.89", "Si 0.63 -0.51 -3.21 → 0.61 -0.50 -3.21"]}, "run_times": ["r²SCAN single point, in the DFT code, 2 runs (65 atoms): 13 to 15 s each on 16 vCPUs (AMD EPYC).", "HSE06 single point, in the DFT code, 2 runs (65 atoms): 60 to 68 s each on 16 vCPUs (AMD EPYC).", "RPA+ single point on r²SCAN's orbitals, in the DFT code, 2 runs (65 atoms): 367 to 406 s each on 32 vCPUs (AMD EPYC).", "RPA+ single point on HSE06's orbitals, in the DFT code, 2 runs (65 atoms): 405 to 457 s each on 32 vCPUs (AMD EPYC).", "CCSD(T) within RPA+ single point on HSE06's orbitals, in the DFT code, 2 runs (65 atoms): 1,890 to 2,057 s each on 32 vCPUs (AMD EPYC)."]}